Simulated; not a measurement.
{"film": "amorphous In–Zn oxide (In:Zn = 1:1)", "defect": "an oxygen vacancy", "series": "Oxygen vacancies in amorphous In–Zn oxide (In:Zn = 1:1), from site to site", "method": "Plane-wave PAW DFT in our DFT code, at the one k-point (¼, ¼, ¼) and at the film's own fixed lattice. r²SCAN found the structures, with the middle of a smooth cutoff at 330 eV in the searches and then at 540 eV. HSE06, DD-PBE0 and HISS are single points at those structures, at 510 eV. DD-PBE0 has 1/ε∞ = 0.248 of exact exchange, by the film's calculated ε∞, and HISS is a double range-separated hybrid. An even number of electrons was relaxed without spin, and then tested for a lower magnetic state in r²SCAN, but in the hybrids only at saddles with a narrow gap. \"HSE06, relaxed\" is no single point, but has each structure converged again in HSE06. At each charge DFT relaxed starting structures about the site, and for a full shell that stayed there a learned potential proposed more. The lowest form at the site was taken, which needn't be the lowest in the cell. Where hops were searched, it then settled, step by step, into any lower minimum that it reaches with its electrons kept, either over less than 0.2 eV or, if that minimum is no hop away, by a way no higher than its lowest hop. Values are for the settled form unless they say otherwise. A vacancy lies at that O site of the perfect film which is left over when all O are matched to those by the least movement, so it can move while trapped electrons stay on some of the same metals. An ionised one often settles at another site, and its main level then includes that move. Annealing, which wasn't done, would let an ionised one find lower sites and the glass close up further about it, and so raise its levels. A hop moves an O or H by over 1.5 Å to another site, or changes what an H is bonded to. It keeps any trapped electrons at every minimum and saddle on its way, and in r²SCAN has a barrier back of at least 0.15 eV. Its barrier is r²SCAN's highest saddle over the start, with no zero-point energy or correction for images. Where it has several, those within 0.1 eV of that one were tested too, and some lower ones, as where its prefactor is large. Its rate adds the waiting time over any of them that lengthens the wait by a quarter or more in some method. An untested one may still be the slowest. A rate is along that one way, and counts no time in any minimum but the start. A hop's end may fall further. A single hop may be undone, so these aren't the activation energies of diffusion. Climbing-image nudged elastic bands (NEBs) ran towards the likeliest neighbouring minima. A saddle was sought at each hump, and any that converged was relaxed down both sides, until saddles, or NEBs with no hump, joined the two ends, or a few rounds had run. The lowest hops found are given, with each sort of end in turn. Rates are from harmonic transition-state theory with quantum modes and no thermal expansion, times Skodje and Truhlar's tunnelling factor for a parabolic barrier. A prefactor is one saddle's rate divided by exp(−barrier/kT), so it includes the zero-point energy, which the barrier leaves out. Every method's rate has r²SCAN's prefactor, in which any other mode within 15 cm⁻¹ of zero counts as 15. The modes are the whole cell's, at the lower cutoff. Structures and charges are r²SCAN's. In, Ga and Zn count as bonded to O within 2.65, 2.35 and 2.5 Å, and to H within 2.45, 2.2 and 2.25. A bond to O is broken or made if it passes that by 0.15 Å on both sides. Coordinates are in Å from the O, the vacant site, the H or the middle of two H.", "film's_making": "The film is modelled by 7 cubic, periodic and stoichiometric cells of 162 atoms, with no surface and no hydrogen of their own. A learned potential cooled each from a melt, at 10 K/ps from 1,900 to 700 K, at no pressure. 5 more of this film's cells were dropped for beginning to crystallise. r²SCAN relaxed the cells to zero pressure, though a cube keeps a shear stress of about 1 GPa, and aged them: it put a vacancy (neutral, and +2) or a proton at each O, or a hydride beside each metal atom, relaxed, undid that and relaxed again, and kept any form that was over 0.04 eV lower with no O–O or metal–metal bond. A wider search can still find lower ones. A sputtered or ALD film isn't made so, and its structure may differ.", "known_errors": "At 34 sites r²SCAN's search was repeated with twice the effort and another seed. Of their 50 lowest barriers, 37 stayed within 0.05 eV. The rest moved by a median of 24%, and three several-fold, mostly as the defect began in another form. At the full cutoff and with opposite finite differences, 12 hops' r²SCAN prefactors moved by 0.08 of a decade (root mean square; 20%), but the harmonic approximation itself wasn't tested. Converged again in cells eight times as large, in r²SCAN at the lower cutoff, 61 barriers moved by 0.10 eV (root mean square; 12% of their mean), and most where the defect rearranges the film widely. Nine more had saddles whose filled level lay over r²SCAN's conduction edge or within 0.3 eV of it, and at least four of those ionised. Even with their electrons kept at the defect, the nine fell by 25% on average (17% in HSE06 at those structures), and two by over 75%. At the same structures, 31 r²SCAN barriers differed in VASP by 0.05 eV (root mean square; 6%). Against the RPA at the same structures, 36 barriers of defects with H were on average 12% lower in r²SCAN, and 7 to 8% in HSE06 and DD-PBE0, while HISS's scattered by 12%. For 24 of bare vacancies, the root mean square difference was 5% in HSE06 and DD-PBE0, 10% in r²SCAN and 14% in HISS. ", "lab_check": "We found no measured barrier or rate that is known to be this defect's, so these values are unchecked. Models of films' anneals and transistors' drift that were built on like calculations have missed their tests against measurements.", "cell": {"atoms": "In36 Zn36 O90", "side_Å": 12.82, "film's_density_g/cm³": 6.32}, "site": "cell 1, site 87 (In2Zn), an O that was chosen at random, apart from its cell's others", "charges": [{"charge": "+2", "start": {"vacant_O_site_in_the_perfect_film": {"its_metals_(and_how_many_O_each_has)": "Zn at 1.91 Å (4 O), In at 1.99 Å (5 O), In at 2.05 Å (6 O)", "Bader_charge_e": -1.27, "electron's_potential_energy_over_the_mean_at_O_eV": 0.58}}, "search": "11 relaxations at neighbouring places, 15 NEBs and 14 saddles", "hops": [{"hop": "the vacancy moves", "saddles_on_the_way": 1, "film's_change": {"furthest_move": "O by 1.71 Å", "move_over_0.5_Å": "3 O and 1 Zn", "bonds_broken": "2 In–O and 1 Zn–O", "bonds_made": "1 Zn–O"}, "saddle": {"its_unstable_mode_moves_most": "O", "moving_O's_metals": "In at 2.01 Å (5 O), In at 2.02 Å (5 O)", "atoms_within_3.5_Å_of_the_moving_O_xyz": "O 0.00 0.00 0.00; In 1.95 -0.33 0.38; In -1.00 0.42 -1.71; O 1.55 0.44 2.41; Zn 0.22 2.90 -0.52; O -2.78 1.21 -0.45; O 0.43 -0.15 -3.13; In 0.04 -3.01 1.26; O -0.41 3.01 1.24; O 2.08 -2.32 1.12; Zn -2.27 2.23 1.10; O -2.17 -1.23 -2.28; O -0.99 2.62 -1.98", "imaginary_wavenumber_cm⁻¹": 132}, "end": {"metals_about_the_emptied_site": "In2Zn2"}, "end_over_the_start_eV": {"r²SCAN": -0.08, "HSE06": -0.3, "DD-PBE0": -0.29, "HISS": -0.57, "HSE06, relaxed": -0.31}, "barrier_eV": {"r²SCAN": 0.36, "HSE06": 0.21, "DD-PBE0": 0.21, "HISS": 0.05, "HSE06, relaxed": 0.21}, "barrier's_range_across_methods": {"eV": 0.31, "percent_of_their_mean": 150}, "zero-point_change_eV": 0.05, "rates": {"100 °C": {"prefactor_THz": 0.56, "log10_of_the_rate_per_second": {"r²SCAN": 6.9, "HSE06": 8.9, "DD-PBE0": 8.9, "HSE06, relaxed": 8.9}, "range_in_decades": 2.0}, "250 °C": {"prefactor_THz": 0.76, "log10_of_the_rate_per_second": {"r²SCAN": 8.4, "HSE06": 9.8, "DD-PBE0": 9.8, "HSE06, relaxed": 9.9}, "range_in_decades": 1.4}, "400 °C": {"prefactor_THz": 0.86, "log10_of_the_rate_per_second": {"r²SCAN": 9.3, "HSE06": 10.3, "DD-PBE0": 10.3, "HSE06, relaxed": 10.4}, "range_in_decades": 1.1}}, "notes": ["No rate is given where the highest saddle counted, with its zero-point energy, is under 2kT, or where it would pass kT/h, as the theory then fails."]}, {"hop": "the vacancy moves", "saddles_on_the_way": 1, "film's_change": {"furthest_move": "O by 1.64 Å", "move_over_0.5_Å": "7 O and 2 Zn", "bonds_broken": "3 In–O and 2 Zn–O", "bonds_made": "2 In–O and 5 Zn–O"}, "saddle": {"its_unstable_mode_moves_most": "O", "moving_O's_metals": "Zn at 1.93 Å (4 O), In at 2.05 Å (5 O), In at 2.65 Å (6 O)", "atoms_within_3.5_Å_of_the_moving_O_xyz": "O 0.00 0.00 0.00; Zn 0.63 0.95 -1.55; In -1.84 0.30 0.84; In 0.88 -0.65 2.41; Zn 2.03 -1.56 -0.77; O -1.19 -1.30 2.25; O 1.41 -0.87 -2.46; O 2.26 -1.70 1.07; O 2.45 1.47 -1.07; In -0.55 -1.99 -2.25; O -2.86 -1.29 -0.10; O -2.00 2.56 0.35", "imaginary_wavenumber_cm⁻¹": 117}, "end": {"metals_about_the_emptied_site": "In2Zn"}, "end_over_the_start_eV": {"r²SCAN": 0.06, "HSE06": -0.09, "DD-PBE0": -0.08, "HISS": -0.14}, "barrier_eV": {"r²SCAN": 0.62, "HSE06": 0.66, "DD-PBE0": 0.67, "HISS": 0.76, "HSE06, relaxed": 0.67}, "barrier's_range_across_methods": {"eV": 0.14, "percent_of_their_mean": 20}, "zero-point_change_eV": -0.04, "rates": {"100 °C": {"prefactor_THz": 27.0, "log10_of_the_rate_per_second": {"r²SCAN": 5.0, "HSE06": 4.5, "DD-PBE0": 4.4, "HISS": 3.1, "HSE06, relaxed": 4.3}, "range_in_decades": 1.9}, "250 °C": {"prefactor_THz": 25.0, "log10_of_the_rate_per_second": {"r²SCAN": 7.4, "HSE06": 7.0, "DD-PBE0": 7.0, "HISS": 6.0, "HSE06, relaxed": 6.9}, "range_in_decades": 1.3}, "400 °C": {"prefactor_THz": 24.0, "log10_of_the_rate_per_second": {"r²SCAN": 8.7, "HSE06": 8.4, "DD-PBE0": 8.4, "HISS": 7.7, "HSE06, relaxed": 8.3}, "range_in_decades": 1.0}}, "notes": ["At the end, relaxing in HSE06 led to another structure, with a move of 0.9 Å, so that has no value."]}, {"hop": "the vacancy moves", "saddles_on_the_way": 1, "film's_change": {"furthest_move": "O by 2.60 Å", "move_over_0.5_Å": "2 O and 3 Zn", "bonds_broken": "3 In–O and 2 Zn–O", "bonds_made": "2 In–O and 3 Zn–O"}, "saddle": {"its_unstable_mode_moves_most": "O", "moving_O's_metals": "Zn at 1.89 Å (3 O), In at 2.38 Å (6 O), Zn at 2.43 Å (4 O), In at 2.46 Å (6 O), In at 2.60 Å (6 O)", "atoms_within_3.5_Å_of_the_moving_O_xyz": "O 0.00 0.00 0.00; Zn 0.35 1.41 -1.22; In -0.95 -1.18 -1.84; Zn -2.27 0.68 0.54; In 0.10 0.12 2.45; In 1.71 -1.96 -0.08; O 1.52 -1.37 1.99; O -0.24 -2.83 -0.59; O -2.78 -0.40 -0.92; O -1.06 1.17 -2.49; O -1.98 -0.21 2.22; O 2.08 2.14 -1.12", "imaginary_wavenumber_cm⁻¹": 142}, "end": {"metals_about_the_emptied_site": "In2Zn2"}, "end_over_the_start_eV": {"r²SCAN": 0.04, "HSE06": -0.06, "DD-PBE0": -0.06, "HISS": -0.22, "HSE06, relaxed": -0.05}, "barrier_eV": {"r²SCAN": 0.75, "HSE06": 0.82, "DD-PBE0": 0.82, "HISS": 0.87, "HSE06, relaxed": 0.81}, "barrier's_range_across_methods": {"eV": 0.12, "percent_of_their_mean": 15}, "zero-point_change_eV": -0.03, "rates": {"100 °C": {"prefactor_THz": 45.0, "log10_of_the_rate_per_second": {"r²SCAN": 3.5, "HSE06": 2.6, "DD-PBE0": 2.6, "HISS": 1.9, "HSE06, relaxed": 2.8}, "range_in_decades": 1.6}, "250 °C": {"prefactor_THz": 44.0, "log10_of_the_rate_per_second": {"r²SCAN": 6.4, "HSE06": 5.8, "DD-PBE0": 5.8, "HISS": 5.2, "HSE06, relaxed": 5.9}, "range_in_decades": 1.2}, "400 °C": {"prefactor_THz": 43.0, "log10_of_the_rate_per_second": {"r²SCAN": 8.0, "HSE06": 7.5, "DD-PBE0": 7.5, "HISS": 7.1, "HSE06, relaxed": 7.6}, "range_in_decades": 0.9}}}]}, {"charge": "0", "start": {"vacant_O_site_in_the_perfect_film": {"its_metals_(and_how_many_O_each_has)": "Zn at 1.91 Å (4 O), In at 1.99 Å (5 O), In at 2.05 Å (6 O)", "Bader_charge_e": -1.27, "electron's_potential_energy_over_the_mean_at_O_eV": 0.58}, "trapped_electrons": {"of_the_highest_filled_level": "In with 4 O has 18% (and gains 0.60 e), In with 5 O has 9% (and gains 0.39 e), Zn with 3 O has 8% (and gains 0.19 e)", "closest_of_those_metals": "In–Zn at 2.78 Å, against 3.02 in the perfect film"}}, "search": "12 relaxations at neighbouring places, 13 NEBs and 13 saddles", "ionising": "It can give electrons to the conduction band. In r²SCAN the lowest such way found has its top 0.43 eV over the start. That is only an upper bound, and has no rate, since the band lies well over its true edge at this k-point.", "hops": "None with a converged saddle and its electrons trapped all the way was found within about 3.5 eV, which doesn't show that there is none."}], "note_on_the_runs": "A run of rough relaxations has up to four, with the time of all and the steps of the longest.", "run_times": ["rough r²SCAN relaxations of a search, in our DFT code, 6 runs (161 atoms): 288 to 394 s each on 8 vCPUs (AMD EPYC, Intel Xeon).", "rough r²SCAN bands, with their saddles and descents, in our DFT code, 28 runs (161 atoms): 77 to 1,507 s each on 8 vCPUs (AMD EPYC, Intel Xeon).", "r²SCAN saddle search and single point, in our DFT code, 4 runs (161 atoms): 293 to 373 s each on 8 vCPUs (AMD EPYC).", "single points in HSE06, DD-PBE0, HISS, with the search for lower states, in our DFT code, 6 runs (161 atoms): 36 to 57 s each on one H200.", "HSE06 saddle search and single point, in our DFT code, 3 runs (161 atoms): 33 to 43 s each on one H200.", "r²SCAN relaxation and single point, in our DFT code, 3 runs (161 atoms): 204 to 271 s each on 8 vCPUs (AMD EPYC).", "HSE06 relaxation and single point, in our DFT code, 3 runs (161 atoms): 22 to 28 s each on one H200.", "the whole cell's rough r²SCAN force constants, by finite differences, in our DFT code, 4 runs (161 atoms): 144 to 180 s each on one H200."]}